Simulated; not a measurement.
{"material": "Pna2₁ ZnSiN₂(010) on Pnna GeAsSe(001)", "family": "junctions of semiconductors and insulators", "design": {"substrate": "GeAsSe", "film": "ZnSiN2", "fit": 1}, "method": "One abrupt interface between two stoichiometric slabs in vacuum, at 0 K, with the film strained to the substrate. Indices are on the axes of each space group's standard setting. Each crystal was relaxed beforehand in r²SCAN+rVV10 in VASP. The learned potential PET-MAD ranked its faces and endings, and with D3 chose the arrangement, and but for magnetic metals and some other magnets set the film's thinning and inner displacements and each slab's far face, which DFT holds as they are. r²SCAN+rVV10 in our DFT code (PAW, 480 eV, dipole correction) relaxed up to 6 Å on each side of the interface, and the same atoms of each slab alone, for up to three pairs of endings. The values are those of the pair with the highest work of separation less the cost of its two cuts, which is the potential's less what the bare slabs gain in DFT. Band edges are those of the unstrained bulk crystals in HSE06, plus any spin–orbit shift from r²SCAN in VASP, lined up by the atoms' potentials in each slab's middle, and followed to the interface along any field there.", "check_against_measurements": {"summary": "The valence offsets were compared with published measurements on 103 pairs, whatever face was measured, and the conduction offsets on 40, many of them derived from measured gaps. They were 0.91 and 0.93 eV off (root mean square). Half of the valence offsets were within 0.38 eV, but 19 missed by over 1 eV, and the worst by 3.9 eV. Sorted afterwards, those with a face that is said to be made neutral by a partly filled plane, or with a warning of a field, did no better than predicting no change, and those with a gap of over 6 eV were about 1.2 eV off. The work and the dipole are unchecked. About a fifth of the library was added after this comparison: most of its magnets, ordered alloys and semimetals, every crystal of over 24 atoms, and those with Pr, Nd or a noble gas.", "properties": {"valence offset": {"bar": "missed, with a mean error in a change of 0.92 eV, against a bar of 0.35 and 1.76 for predicting no change", "least_change_taken_as_resolved": "0.95 eV"}, "conduction offset": {"bar": "missed, with a mean error in a change of 0.70 eV, against a bar of 0.35 and 1.42 for predicting no change", "least_change_taken_as_resolved": "0.95 eV"}}}, "warnings": ["Nothing tests how far the two crystals would react in time, or whether this interface could be grown. Other faces, endings or oxygen contents can give very different values."], "substrate": {"formula": "GeAsSe", "space_group": "Pnna", "lattice_lengths_A": [5.091, 10.189, 11.843], "face": "(001)", "cells_in_the_ending": 1, "outer_planes_before_relaxing": "As₂Se₂, Ge₃ at 1.6 Å, Ge at 1.8 Å", "on_the_relaxed_bare_face": "each element's outermost atom lies at a depth of 0.0 Å for Se, 0.3 Å for As and 1.5 Å for Ge", "hse06_gap_eV": 2.28, "r2scan_rvv10_gap_without_spin_orbit_coupling_eV": 1.83, "spin_orbit_coupling_included": true, "bare_ionisation_energy_eV": 6.04, "bare_electron_affinity_eV": 3.76}, "film": {"formula": "ZnSiN2", "space_group": "Pna2_1", "lattice_lengths_A": [5.229, 6.244, 5.019], "face": "(010)", "cells_in_the_ending": 1, "outer_planes_before_relaxing": "ZnSiN, N at 0.3 Å, ZnSiN at 1.7 Å, N at 1.9 Å", "on_the_relaxed_bare_face": "each element's outermost atom lies at a depth of 0.0 Å for N, 0.3 Å for Zn and 0.5 Å for Si", "note": "The lattice lengths are the unstrained crystal's, and the bare levels the strained film's.", "hse06_gap_eV": 4.88, "r2scan_rvv10_gap_without_spin_orbit_coupling_eV": 3.86, "spin_orbit_coupling_included": true, "bare_ionisation_energy_eV": 7.28, "bare_electron_affinity_eV": 2.4}, "fit": "2 cells of ZnSiN₂(010) on 1 of GeAsSe(001), with [001] along [100], in 51.9 Å² and 144 atoms; the film is strained by +1.5% and −2.6% in the plane and +0.7% along its normal", "values": {"valence_offset_eV": -0.23, "conduction_offset_eV": 2.37, "work_of_separation_J_per_m2": 0.65, "shortest_distance_across_A": 2.56, "interface_dipole_eV": 1.01, "alignment": "straddling (type I), with the lower conduction edge in GeAsSe and the higher valence edge in GeAsSe"}, "standard_errors": {}, "definitions": {"valence_offset_eV": "The film's valence edge less the substrate's.", "conduction_offset_eV": "The film's conduction edge less the substrate's.", "work_of_separation_J_per_m2": "The energy to part the interface into two relaxed slabs, with the film still strained.", "shortest_distance_across_A": "The shortest distance between an atom of the substrate and one of the film.", "interface_dipole_eV": "How far joining raises the film's levels against the substrate's, from where a common vacuum level puts them."}, "search": ["the learned potential PET-MAD, with D3's dispersion, relaxed 32 placings of 2 pairs of endings, and has a work of separation of 0.67 J/m² for this one", "GeAsSe ends, before relaxing and in one cell of its face, in As₂Se₂, Ge₃ at 1.6 Å, Ge at 1.8 Å", "ZnSiN₂ ends, before relaxing and in one cell of its face, in ZnSiN, N at 0.3 Å, ZnSiN at 1.7 Å, N at 1.9 Å"], "other_endings": ["in the same DFT with ZnSiN₂ ending in another arrangement of the same planes, which ranks 0.06 J/m² behind: valence offset −0.07 eV, conduction offset +2.53 eV, dipole +1.12 eV and work of separation 0.65 J/m², with a bare ionisation energy of 7.22 eV for ZnSiN₂ and Zn–Se nearest across (its joined cell's furthest atom, of Se, moved 0.35 Å)"], "bonding": "shortest distance across 2.56 Å (Zn–Se, the film's atom first); contacts within 1.17 times their covalent radii and 0.7 Å of both atoms' shortest: Zn–Se 1.9 per nm² at 2.56 Å, Zn–As 1.9 per nm² at 2.57 Å, Si–Se 1.9 per nm² at 2.68 Å", "structure": {"cell_A": [[5.091, 0.0, 0.0], [0.0, 10.189, 0.0], [0.0, 0.0, 53.76]], "symbols": "Se Se As As Ge Ge Ge Ge As As Se Se Se Se As As Ge Ge Ge Ge As As Se Se Se Se As As Ge Ge Ge Ge As As Se Se Se Se As As Ge Ge Ge Ge As As Se Se N Si Zn N N Zn Si N N Si Zn N N Zn Si N N Si Zn N N Zn Si N N Si Zn N N Zn Si N N Si Zn N N Zn Si N N Si Zn N N Zn Si N N Si Zn N N Zn Si N N Si Zn N N Zn Si N N Si Zn N N Zn Si N N Si Zn N N Zn Si N N Si Zn N N Zn Si N N Si Zn N N Zn Si N", "substrate_atoms": 48, "positions_from_the_learned_potential_A": [[4.74, 1.58, 6.51], [2.9, 8.61, 6.51], [0.4, 5.96, 6.78], [2.15, 4.23, 6.79], [3.82, 10.19, 7.99], [1.52, 7.64, 8.19], [1.03, 2.56, 8.18], [3.82, 5.1, 8.39], [0.41, 9.31, 9.59], [2.15, 0.88, 9.58], [4.72, 3.49, 9.86], [2.92, 6.7, 9.86], [0.36, 6.69, 12.49], [2.18, 3.5, 12.49], [4.69, 0.87, 12.72], [2.95, 9.32, 12.72], [1.27, 5.09, 13.97], [3.6, 2.55, 14.15], [4.04, 7.64, 14.15], [1.27, 0.0, 14.32], [4.69, 4.22, 15.57], [2.95, 5.97, 15.57], [0.36, 8.6, 15.81], [2.18, 1.59, 15.81], [4.73, 1.59, 18.41], [2.91, 8.6, 18.41], [0.4, 5.97, 18.64], [2.15, 4.22, 18.64], [3.82, 0.0, 19.89], [1.5, 7.64, 20.07], [1.05, 2.55, 20.07], [3.82, 5.09, 20.25], [0.4, 9.32, 21.5], [2.15, 0.87, 21.5], [4.73, 3.5, 21.73], [2.91, 6.69, 21.73], [0.34, 6.67, 24.33], [2.23, 3.53, 24.35], [4.74, 0.87, 24.67], [2.96, 9.35, 24.65], [1.32, 5.13, 25.82], [3.6, 2.55, 26.02], [4.09, 7.67, 26.03], [1.32, 0.01, 26.27], [4.72, 4.24, 27.35], [2.98, 6.0, 27.42], [0.64, 8.38, 27.64], [2.0, 1.82, 27.69], [2.6, 6.66, 47.25], [1.99, 8.1, 46.73], [4.47, 6.73, 46.95], [0.36, 8.44, 46.82], [2.89, 3.94, 45.64], [2.05, 5.75, 45.53], [4.64, 4.04, 45.47], [0.02, 5.68, 45.3], [0.01, 8.23, 44.04], [4.61, 6.57, 43.88], [2.06, 8.33, 43.86], [2.87, 6.47, 43.73], [0.32, 5.93, 42.49], [4.61, 4.07, 42.31], [2.07, 5.83, 42.33], [2.56, 4.18, 42.16], [2.56, 6.73, 40.92], [2.07, 8.38, 40.75], [4.61, 6.62, 40.76], [0.33, 8.48, 40.58], [2.87, 3.93, 39.35], [2.06, 5.79, 39.17], [4.62, 4.03, 39.19], [0.02, 5.69, 39.02], [0.02, 8.23, 37.77], [4.62, 6.58, 37.6], [2.06, 8.34, 37.62], [2.87, 6.48, 37.44], [0.33, 5.93, 36.21], [4.61, 4.07, 36.03], [2.07, 5.83, 36.04], [2.56, 4.18, 35.87], [2.57, 6.73, 34.64], [2.07, 8.38, 34.46], [4.61, 6.62, 34.48], [0.33, 8.47, 34.3], [2.87, 3.93, 33.07], [2.07, 5.79, 32.91], [4.62, 4.03, 32.92], [0.02, 5.69, 32.75], [0.03, 8.24, 31.48], [4.65, 6.59, 31.31], [2.06, 8.32, 31.26], [2.9, 6.5, 31.14], [0.38, 5.89, 29.97], [4.53, 4.1, 29.86], [2.03, 5.59, 29.99], [2.6, 4.08, 29.63], [2.6, 1.57, 47.25], [1.99, 3.0, 46.73], [4.47, 1.63, 46.95], [0.36, 3.34, 46.82], [2.89, 9.04, 45.64], [2.05, 0.65, 45.53], [4.64, 9.13, 45.47], [0.02, 0.59, 45.3], [0.01, 3.14, 44.04], [4.61, 1.48, 43.88], [2.06, 3.23, 43.86], [2.87, 1.38, 43.73], [0.32, 0.83, 42.49], [4.61, 9.17, 42.31], [2.07, 0.74, 42.33], [2.56, 9.27, 42.16], [2.56, 1.63, 40.92], [2.07, 3.29, 40.75], [4.61, 1.53, 40.76], [0.33, 3.38, 40.58], [2.87, 9.03, 39.35], [2.06, 0.7, 39.17], [4.62, 9.13, 39.19], [0.02, 0.59, 39.02], [0.02, 3.14, 37.77], [4.62, 1.49, 37.6], [2.06, 3.24, 37.62], [2.87, 1.39, 37.44], [0.33, 0.84, 36.21], [4.61, 9.17, 36.03], [2.07, 0.74, 36.04], [2.56, 9.27, 35.87], [2.57, 1.63, 34.64], [2.07, 3.28, 34.46], [4.61, 1.52, 34.48], [0.33, 3.38, 34.31], [2.87, 9.02, 33.06], [2.06, 0.68, 32.92], [4.62, 9.12, 32.9], [0.01, 0.59, 32.77], [0.03, 3.12, 31.52], [4.64, 1.47, 31.33], [2.05, 3.2, 31.32], [2.89, 1.39, 31.16], [0.36, 0.79, 29.99], [4.51, 9.24, 29.73], [2.02, 0.52, 29.97], [2.6, 9.22, 29.57]], "relaxed_positions_A": [[4.74, 1.58, 6.51], [2.9, 8.61, 6.51], [0.4, 5.96, 6.78], [2.15, 4.23, 6.79], [3.82, 10.19, 7.99], [1.52, 7.64, 8.19], [1.03, 2.56, 8.18], [3.82, 5.1, 8.39], [0.41, 9.31, 9.59], [2.15, 0.88, 9.58], [4.72, 3.49, 9.86], [2.92, 6.7, 9.86], [0.36, 6.69, 12.49], [2.18, 3.5, 12.49], [4.69, 0.87, 12.72], [2.95, 9.32, 12.72], [1.27, 5.09, 13.97], [3.6, 2.55, 14.15], [4.04, 7.64, 14.15], [1.27, 0.0, 14.32], [4.69, 4.22, 15.57], [2.95, 5.97, 15.57], [0.36, 8.6, 15.81], [2.18, 1.59, 15.81], [4.73, 1.59, 18.41], [2.91, 8.6, 18.41], [0.4, 5.97, 18.64], [2.15, 4.22, 18.64], [3.82, 0.0, 19.89], [1.5, 7.64, 20.07], [1.05, 2.55, 20.07], [3.82, 5.09, 20.25], [0.4, 9.32, 21.5], [2.15, 0.87, 21.5], [4.73, 3.5, 21.73], [2.91, 6.69, 21.73], [0.37, 6.71, 24.29], [2.22, 3.52, 24.3], [4.74, 0.86, 24.66], [2.95, 9.36, 24.65], [1.32, 5.14, 25.76], [3.61, 2.57, 25.99], [4.1, 7.68, 26.02], [1.32, 0.03, 26.29], [4.72, 4.26, 27.32], [2.97, 5.99, 27.38], [0.64, 8.39, 27.66], [2.02, 1.85, 27.67], [2.59, 6.66, 47.27], [1.98, 8.09, 46.75], [4.47, 6.72, 46.97], [0.35, 8.43, 46.84], [2.88, 3.94, 45.66], [2.05, 5.74, 45.55], [4.63, 4.03, 45.49], [0.02, 5.68, 45.32], [0.01, 8.23, 44.06], [4.61, 6.57, 43.9], [2.05, 8.32, 43.88], [2.86, 6.46, 43.75], [0.32, 5.92, 42.51], [4.6, 4.06, 42.32], [2.06, 5.82, 42.35], [2.56, 4.17, 42.18], [2.56, 6.72, 40.94], [2.07, 8.37, 40.77], [4.61, 6.61, 40.78], [0.32, 8.47, 40.6], [2.87, 3.93, 39.37], [2.06, 5.79, 39.19], [4.61, 4.03, 39.21], [0.01, 5.68, 39.04], [0.01, 8.23, 37.79], [4.61, 6.57, 37.62], [2.06, 8.33, 37.64], [2.87, 6.48, 37.46], [0.33, 5.92, 36.23], [4.61, 4.07, 36.05], [2.07, 5.82, 36.06], [2.56, 4.17, 35.89], [2.56, 6.72, 34.65], [2.07, 8.37, 34.47], [4.61, 6.62, 34.5], [0.32, 8.47, 34.31], [2.87, 3.93, 33.09], [2.06, 5.79, 32.93], [4.61, 4.03, 32.93], [0.01, 5.69, 32.75], [0.02, 8.24, 31.49], [4.64, 6.59, 31.32], [2.05, 8.31, 31.27], [2.9, 6.49, 31.14], [0.37, 5.89, 29.97], [4.52, 4.1, 29.87], [2.01, 5.57, 30.01], [2.58, 4.06, 29.63], [2.59, 1.56, 47.27], [1.98, 3.0, 46.75], [4.47, 1.62, 46.97], [0.35, 3.33, 46.84], [2.88, 9.03, 45.66], [2.05, 0.65, 45.55], [4.63, 9.12, 45.49], [0.02, 0.58, 45.32], [0.01, 3.13, 44.06], [4.61, 1.47, 43.9], [2.05, 3.22, 43.88], [2.86, 1.37, 43.75], [0.32, 0.83, 42.51], [4.6, 9.16, 42.32], [2.06, 0.73, 42.35], [2.56, 9.27, 42.18], [2.56, 1.63, 40.94], [2.07, 3.28, 40.77], [4.61, 1.52, 40.78], [0.32, 3.38, 40.6], [2.87, 9.02, 39.37], [2.06, 0.69, 39.19], [4.61, 9.12, 39.21], [0.01, 0.58, 39.04], [0.01, 3.13, 37.79], [4.61, 1.48, 37.62], [2.06, 3.24, 37.64], [2.87, 1.38, 37.46], [0.33, 0.83, 36.23], [4.61, 9.16, 36.05], [2.07, 0.73, 36.06], [2.56, 9.27, 35.89], [2.56, 1.63, 34.65], [2.07, 3.28, 34.48], [4.6, 1.52, 34.5], [0.32, 3.38, 34.32], [2.87, 9.01, 33.07], [2.05, 0.67, 32.93], [4.61, 9.11, 32.91], [0.01, 0.59, 32.77], [0.02, 3.12, 31.53], [4.63, 1.47, 31.34], [2.05, 3.19, 31.34], [2.89, 1.38, 31.17], [0.35, 0.79, 29.99], [4.5, 9.23, 29.74], [2.01, 0.51, 29.99], [2.58, 9.21, 29.57]], "largest_force_eV_per_A": 0.038}, "run_times": ["structure search with the learned potential PET-MAD and D3 (144 atoms): 382 s on 16 vCPUs (AMD EPYC).", "r²SCAN+rVV10 potentials and edges of a bulk crystal in our DFT code, 2 runs (16 to 24 atoms): 5 to 32 s each on 16 vCPUs (AMD EPYC, Intel Xeon).", "HSE06 band edges of a bulk crystal in our DFT code (24 atoms): 33 s on 60 vCPUs (Intel Xeon).", "HSE06 band edges of a bulk crystal in our DFT code (16 atoms): 12 s on 16 vCPUs (Intel Xeon).", "r²SCAN+rVV10 relaxation of a slab in our DFT code, 5 runs (48 to 144 atoms): 49 to 315 s each on 16 vCPUs (AMD EPYC, Intel Xeon).", "r²SCAN+rVV10 single point of a slab in our DFT code, 5 runs (48 to 144 atoms): 22 to 80 s each on 16 vCPUs (AMD EPYC, Intel Xeon)."]}